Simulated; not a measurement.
{"property": "binding of a point defect to a dislocation", "host": "Au", "host_structure": "fcc", "dislocation": "1/2⟨110⟩ edge dislocation", "burgers_vector": "1/2⟨110⟩, 2.89 Å long", "line": "⟨112⟩", "glide_plane": "{111}", "defect": "In in place of Au", "series": ["Substitutes for Au, and its vacancy, at the 1/2⟨110⟩ edge dislocation in Au, by defect", "In in place of Au at the dislocations of Au, by dislocation", "Substitutional In at the 1/2⟨110⟩ edge dislocation in fcc elements, by host"], "definition": "The defect's energy in the perfect crystal less that at its best place found at the core, each over the same cell without it, so that a positive value means attraction. The defect is defined by the atoms added and removed, and may take any shape.", "cell": "A periodic cell of 744 atoms, 10.0 Å long along the line, has two straight dislocations of opposite sign. Each lies 26 Å from the nearest other, and the cell was strained to cancel its mean normal stresses across the line, which leaves shear stresses of up to 0.5 GPa. Like dislocations repeat every 45 Å on a glide plane, which makes a split or spread core narrower than a lone one. One dislocation takes the defect.", "method": "Plane-wave PAW DFT in our DFT code, at 0 K, with no vibrations or spin–orbit coupling. Every run has a cutoff of 330 eV (the middle of its fade, and below the program's default for many elements), with our DFT code's larger frozen core for Au, and Gaussian smearing of 0.25 eV. PBEsol relaxed the structures, at its own lattice. The values in r²SCAN and RPBE are single points on those, scaled to each one's own volume. Each supercell's energy follows our DFT code's search for lower electronic states, magnetic ones included. The reference is a perfect supercell of 288 atoms with the same length along the line. Forces are under 0.02 eV/Å, with the atoms over 12 Å across the line from the defect held, on a 1×1×2 k-mesh that is shifted by a quarter step. Half-shifted meshes of 2×2×6 and 3×3×6 in the two cells, run from the same moments with no new search, change PBEsol's binding by +0.08 eV, which is added to each method's value. They also decide between places within 0.08 eV.", "search": "At the core the learned potential PET-MAD made 38 relaxations, from unlike sites and from random leaps. DFT relaxed 6 structures: the lowest of those and some sites picked for their strain or bonding. The perfect crystal was searched likewise, with 1 in DFT.", "known_errors": "This kind of calculation narrowly missed its check against measurements. r²SCAN gave 9 of 13 bindings within a factor of 1.5 (median error 18%), while H in Al, N in Fe, O in Ta and Ag in Al were 36 to 70% too weak. Differences between like cases had 13 of 16 signs right, but a median error of 53%, where 50% was allowed. That covers only the hosts Al, Fe, Ni, Cu, Ag, Ta and W. In a test with embedded-atom potentials, this cell bound a vacancy 16% more strongly in Al and 26% more strongly in Cu than a cell over twice as wide. In 5 DFT repeats, a line at least half as long again changed the binding by 0.015 eV (3%) on average. In 11 random cases, a search twice as wide and from another seed changed none by over 0.03 eV (3%). On nine bindings in Al, Cu, Mo and W, eight of them in smaller cells, r²SCAN in VASP differed by 0.012 eV (2%) on average, and by at most 0.035 eV (9%). On 27 in Al, Nb and Ta it differed by 0.029 eV (4%) on average, and most for Fe, whose moments differed too: by 0.12 eV (14%) in Ta, and by 0.23 eV in Nb, where our DFT code found no binding. In 58 tests of r²SCAN, PBEsol and RPBE on small cells, these settings gave forces within 0.5% of those at 600 eV with the default cores.", "binding_energy_eV": {"PBEsol": 0.19, "r²SCAN": 0.19, "RPBE": 0.19}, "agreement": "All find attraction. They span 0.00 eV, or 0% of their mean size.", "by_place": {"about": "PBEsol's binding at each unlike place that it relaxed, on the relaxations' mesh, plus the finer meshes' change of the best place's binding. So the other rows can be 0.1 eV off.", "columns": ["x from the core's middle (Å)", "y", "the clean site's volume (% over the crystal's)", "nearest atoms", "binding (eV)"], "rows": [[0.0, 1.5, 4.0, "12 Au at 2.81–3.16 Å", 0.19], [-3.1, 1.5, 4.9, "12 Au at 2.81–3.21 Å", 0.18], [-4.6, 1.5, 5.3, "12 Au at 2.80–3.22 Å", 0.16], [-4.2, -0.8, -1.4, "12 Au at 2.76–3.39 Å", 0.01], [-5.6, -0.8, -1.3, "11 Au at 2.76–2.99 Å", -0.01], [15.3, -0.4, 0.0, "12 Au at 2.87–2.93 Å", -0.03, "between the dislocations"]]}, "structures_in_PBEsol": {"about": "Of the main states. Atoms are given in Å from the guest, with z along the line, and at the core y normal to {111}. The crystal's nearest neighbours are 2.89 Å apart. A Löwdin charge depends on its basis, and suits only a comparison of the two places.", "clean_core": {"atoms_unlike_the_crystal's_by_common_neighbour_analysis_in_5.00_ang_of_line": {"hcp": 10, "other": 9}}, "at_the_core": {"ang_from_the_core's_middle": 1.5, "side": "away from the extra half-plane (stretched)", "clean_site's_Voronoi_volume_percent_over_the_crystal's": 4.0, "nearest_atoms": "12 Au at 2.81–3.16 Å", "ang_off_its_site": 0.01, "host_atoms_that_moved_over_0.3_bonds": 0, "Lowdin_charge_e": -1.01, "moment_added_to_the_cell_muB": 0.0, "atoms": ["In 0.00 0.00 0.00", "Au 0.01 -2.33 -1.57", "Au -1.56 2.25 0.69", "Au 1.57 2.25 0.69", "Au 0.00 2.24 -1.82", "Au -1.38 -2.37 0.97", "Au 1.39 -2.37 0.97", "Au -1.60 0.01 2.50", "Au 1.60 0.01 2.50", "Au 1.59 0.00 -2.55", "Au -1.59 0.01 -2.55", "Au 3.16 0.00 -0.06", "Au -3.16 0.02 -0.07", "Au 0.00 2.25 3.19", "Au -2.75 -2.39 -1.47", "Au 2.77 -2.39 -1.48", "Au 0.01 -2.34 3.44", "Au 3.10 2.27 -1.83", "Au -3.09 2.28 -1.84"]}, "in_the_perfect_crystal": {"nearest_atoms": "12 Au at 2.90–2.91 Å", "ang_off_its_site": 0.0, "host_atoms_that_moved_over_0.3_bonds": 0, "Lowdin_charge_e": -1.05, "moment_added_to_the_cell_muB": 0.0, "atoms": ["In 0.00 0.00 0.00", "Au -1.45 0.00 2.51", "Au 1.45 0.00 -2.51", "Au 1.45 2.37 0.83", "Au -1.45 0.00 -2.51", "Au -1.45 -2.37 -0.83", "Au 1.45 0.00 2.51", "Au -1.45 2.37 0.83", "Au 1.45 -2.37 -0.83", "Au -2.90 0.00 0.00", "Au 2.90 0.00 0.00", "Au 0.00 2.37 -1.68", "Au 0.00 -2.37 1.68", "Au 0.00 2.36 3.33", "Au 0.00 -2.36 -3.33", "Au 2.89 2.36 -1.67", "Au -2.89 -2.36 1.67", "Au -2.90 2.36 -1.68", "Au 2.90 -2.36 1.68"]}}, "run_times": ["PBEsol relaxation of the host alone in the dipole's cell, with a search for lower electronic states, in our DFT code (744 atoms): 308 s on one H100.", "a search of a defect's sites and shapes, with the learned potential PET-MAD, 2 runs (288 to 744 atoms): 129 to 280 s each on 16 vCPUs (AMD EPYC 9755).", "PBEsol relaxation of the defect in the dipole's cell, with a search for lower electronic states, in our DFT code, 6 runs (744 atoms): 228 to 249 s each on one H100.", "PBEsol single point of the host alone in the dipole's cell, on a finer mesh, in our DFT code (744 atoms): 249 s on one H100.", "PBEsol single point of the defect in the dipole's cell, on a finer mesh, in our DFT code, 3 runs (744 atoms): 148 to 247 s each on one H100.", "r²SCAN single point of the defect in the dipole's cell, with a search for lower electronic states, in our DFT code (744 atoms): 332 s on one H100.", "r²SCAN single point of the host alone in the dipole's cell, with a search for lower electronic states, in our DFT code (744 atoms): 338 s on one H100.", "RPBE single point of the defect in the dipole's cell, with a search for lower electronic states, in our DFT code (744 atoms): 201 s on one H100.", "RPBE single point of the host alone in the dipole's cell, with a search for lower electronic states, in our DFT code (744 atoms): 200 s on one H100.", "PBEsol relaxation of the host alone in the perfect supercell, with a search for lower electronic states, in our DFT code (288 atoms): 30 s on one H100.", "PBEsol relaxation of the defect in the perfect supercell, with a search for lower electronic states, in our DFT code (288 atoms): 35 s on one H100.", "PBEsol single point of the host alone in the perfect supercell, on a finer mesh, in our DFT code (288 atoms): 30 s on one H100.", "PBEsol single point of the defect in the perfect supercell, on a finer mesh, in our DFT code (288 atoms): 31 s on one H100.", "r²SCAN single point of the defect in the perfect supercell, with a search for lower electronic states, in our DFT code (288 atoms): 49 s on one H100.", "r²SCAN single point of the host alone in the perfect supercell, with a search for lower electronic states, in our DFT code (288 atoms): 42 s on one H100.", "RPBE single point of the defect in the perfect supercell, with a search for lower electronic states, in our DFT code (288 atoms): 31 s on one H100.", "RPBE single point of the host alone in the perfect supercell, with a search for lower electronic states, in our DFT code (288 atoms): 31 s on one H100."]}